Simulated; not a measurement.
{"formula": "CaZrSe3", "space_group": "P6_3/mmc", "property": "phonon spectrum", "method": {"name": "harmonic phonons by finite displacements in r²SCAN+rVV10", "program": "Our DFT code for the forces and phonopy 4.13 for the interpolation, with our own scripts for the force constants and sums", "known_error": "In our tests of r²SCAN, 11 of 136 crystals with a measured structure had an imaginary mode, and in 7 crystals whose lowest mode was at 20i to 73i cm⁻¹, VASP's lay within 9 cm⁻¹ of it."}, "notes": ["The force constants are from frozen waves at 4 distinct wavevectors, on a superlattice that is at least 12 Å across.", "The electrons are smeared by 0.15 eV, which weakens any anomaly that comes from the Fermi surface.", "The zone's boundary is listed only where a wave doubles the cell.", "In a metal an imaginary mode can depend on the functional: in our test on a compound without moments, one of about 70i cm⁻¹ in r²SCAN was a real 75 in PBEsol.", "The k-points can move a metal's low modes far: in our tests a denser mesh raised one by half in one metal, and made a large imaginary one real in another.", "The dispersion's lines are in the reciprocal axes of the conventional cell, and run from Γ up to the wave that doubles the primitive cell. A point with * is interpolated, which is least sure for the lowest branches, and can make a real mode imaginary.", "A negative frequency is an imaginary one."], "caution": "Some of these results are doubtful; see the notes after them.", "structure": {"cell": {"a": 6.955, "c": 6.34}, "sites": [["Ca", "2c", "1/3", "2/3", 0.25], ["Zr", "2a", 0, 0, 0], ["Se", "6h", 0.8226, 0.6452, 0.25]], "relaxed_in": "r²SCAN+rVV10", "starting_structure": "a guess, made by putting other elements into a known structure and scaling its cell"}, "values": {"has_imaginary_modes": true, "most_imaginary_frequency_cm-1": -99, "most_imaginary_at": "Γ", "highest_frequency_cm-1": 312, "optical_frequencies_at_gamma_cm-1": [-99, -97, -97, -89, -89, -85, -85, -75, -64, -64, 82, 82, 106, 115, 115, 122, 122, 159, 159, 180, 180, 182, 192, 207, 207, 236, 312], "frequencies_at_zone_boundary_cm-1": {"A": [-91, -91, -91, -91, -91, -91, -72, -72, -43, -43, -43, -43, 96, 96, 96, 96, 120, 120, 135, 135, 135, 135, 194, 194, 194, 194, 212, 212, 267, 267], "M": [-91, -89, -88, -80, -66, -60, -60, -58, -58, 33, 55, 70, 74, 82, 98, 105, 111, 118, 122, 130, 159, 165, 172, 177, 180, 206, 223, 225, 267, 292], "L": [-90, -90, -76, -76, -65, -65, -60, -60, 24, 24, 58, 58, 87, 87, 106, 106, 113, 113, 140, 140, 150, 150, 196, 196, 198, 198, 230, 230, 250, 250]}, "dispersion_cm-1": {"(ζ, 0, 0)": {"ζ = 0": [-99, -97, -97, -89, -89, -85, -85, -75, -64, -64, 0, 0, 0, 82, 82, 106, 115, 115, 122, 122, 159, 159, 180, 180, 182, 192, 207, 207, 236, 312], "ζ = 1/4*": [-93, -90, -87, -83, -82, -77, -73, -61, -45, -44, -31, 33, 56, 80, 92, 108, 109, 117, 122, 126, 159, 162, 174, 180, 180, 200, 213, 217, 254, 302], "ζ = 1/2": [-91, -89, -88, -80, -66, -60, -60, -58, -58, 33, 55, 70, 74, 82, 98, 105, 111, 118, 122, 130, 159, 165, 172, 177, 180, 206, 223, 225, 267, 292]}, "(ζ, ζ, 0)": {"ζ = 0": [-99, -97, -97, -89, -89, -85, -85, -75, -64, -64, 0, 0, 0, 82, 82, 106, 115, 115, 122, 122, 159, 159, 180, 180, 182, 192, 207, 207, 236, 312], "ζ = 1/3*": [-86, -86, -83, -74, -74, -59, -29, -28, -28, -25, 45, 45, 70, 93, 93, 112, 112, 112, 127, 127, 163, 163, 166, 176, 193, 193, 213, 258, 258, 286], "ζ = 1/2": [-91, -89, -88, -80, -66, -60, -60, -58, -58, 33, 55, 70, 74, 82, 98, 105, 111, 118, 122, 130, 159, 165, 172, 177, 180, 206, 223, 225, 267, 292]}, "(0, 0, ζ)": {"ζ = 0": [-99, -97, -97, -89, -89, -85, -85, -75, -64, -64, 0, 0, 0, 82, 82, 106, 115, 115, 122, 122, 159, 159, 180, 180, 182, 192, 207, 207, 236, 312], "ζ = 1/4*": [-96, -95, -95, -89, -87, -87, -77, -73, -52, -52, -29, -29, 65, 80, 80, 111, 111, 125, 125, 150, 150, 156, 163, 185, 185, 203, 203, 209, 238, 303], "ζ = 1/2": [-91, -91, -91, -91, -91, -91, -72, -72, -43, -43, -43, -43, 96, 96, 96, 96, 120, 120, 135, 135, 135, 135, 194, 194, 194, 194, 212, 212, 267, 267]}}, "density_of_states": {"bin_width_cm-1": 20, "percent_of_modes": [1, 3, 4, 3, 7, 7, 8, 7, 3, 8, 7, 3, 3, 2, 2, 0], "percent_imaginary": 31.6}, "mean_frequency_cm-1": null, "zero_point_energy_meV_per_atom": null, "vibrational_entropy_J_per_K_mol_atoms": null, "isochoric_heat_capacity_J_per_K_mol_atoms": null}, "ground_state": {"method": "r²SCAN+rVV10", "program": "our DFT code", "energy_above_hull_meV_per_atom": 367, "magnetic_order": "none"}, "notes_on_the_results": {"notes": ["The imaginary modes weren't calculated again with more k-points, although too few can make one where the bands are steep.", "There are imaginary modes at 4 of the 4 wavevectors that were calculated. The lowest calculated mode is 99i cm⁻¹ at Γ. It has 100% of its kinetic energy on Se, and moves the atoms mostly perpendicular to c. Se moves furthest. So the crystal, as calculated, would distort at 0 K, unless zero-point motion prevents it. Heat can make such a structure stable, which harmonic phonons can't show.", "The sums over the modes don't count as values, since they need every mode to be real. With every imaginary mode, which is 31.6% of all, taken as a real one of the same size, the sums over the zone give a mean frequency of 121 cm⁻¹, a zero-point energy of 22.6 meV per atom, and at 298 K an entropy of 43.4 and a heat capacity of 24.0 J/(K·mol of atoms).", "It's calculated as a metal, without LO–TO splitting, so if the real crystal has a gap, the top of each band of modes may be too low.", "The remaining notes are on the crystal's structure and ground state.", "The ground state's bands, in r²SCAN+rVV10, touch or overlap only slightly, and that functional can close a real gap."]}, "run_times": {"this_property": ["Our DFT code, r²SCAN+rVV10 single point (10 atoms, 384 k-points): 30 s on 4 vCPUs (Intel Xeon).", "Our DFT code, r²SCAN+rVV10 single point, 19 runs: from 37 s (10 atoms, 384 k-points) to 3.1 min (20 atoms, 192 k-points) on 16 vCPUs, summing to 32 min.", "phonopy, phonon spectrum and thermal properties from given force constants (10 atoms): 1 s on 4 vCPUs (Intel Xeon).", "phonopy, phonon density of states from given force constants (10 atoms): 2 s on 4 vCPUs (Intel Xeon).", "phonopy, phonon dispersion from given force constants (10 atoms): 2 s on 4 vCPUs (Intel Xeon).", "Together these used 8.6 vCPU-hours."]}}